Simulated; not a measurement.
{"formula": "Al4SnS7", "space_group": "Pc", "property": "band gap", "method": {"name": "HSE06, without phonons or spin–orbit coupling, but for the values that name the coupling", "program": "dft", "known_error": "In our tests on 150 semiconductors to which it gave 1 to 4 eV, HSE06 missed the measured gap by 0.3 eV on average, and was up to about 1 eV too narrow in ionic ones."}, "notes": ["The change that spin–orbit coupling makes to the gap is from HSE06 made self-consistent with it.", "Coordinates of k are in the reciprocal axes of the conventional cell."], "structure": {"cell": {"a": 7.304, "b": 6.405, "c": 12.457, "beta": 106.12}, "sites": [["Al", "2a", 0, 0.0602, 0], ["Al", "2a", 0.249, 0.424, 0.5068], ["Al", "2a", 0.3688, 0.2471, 0.2401], ["Al", "2a", 0.5043, 0.0725, 0.0016], ["Sn", "2a", 0.8462, 0.3676, 0.1958], ["S", "2a", 0.0922, 0.0666, 0.1895], ["S", "2a", 0.2184, 0.2433, 0.9328], ["S", "2a", 0.3605, 0.423, 0.6901], ["S", "2a", 0.47, 0.2592, 0.4339], ["S", "2a", 0.5983, 0.0612, 0.1912], ["S", "2a", 0.7328, 0.2526, 0.9565], ["S", "2a", 0.9667, 0.2685, 0.4374]], "relaxed_in": "r²SCAN", "starting_structure": "a guess, made by putting other elements into another crystal's structure, and relaxing or resizing it with learned potentials"}, "values": {"band_gap_eV": 3.68, "gap_type": "indirect", "valence_top_at": "zone-boundary point k = (0.5, 0, 0)", "conduction_bottom_at": "Γ", "least_direct_gap_eV": 3.88, "least_direct_gap_at": "Γ", "band_gap_with_spin_orbit_eV": 3.65, "least_direct_gap_with_spin_orbit_eV": 3.85}, "ground_state": {"method": "r²SCAN", "program": "dft", "energy_above_hull_meV_per_atom": 0, "band_gap_eV": 3.23, "band_gap_with_spin_orbit_eV": 3.2, "magnetic_order": "none"}, "run_times": {"this_property": ["HSE06 single point with band energies, 2 runs (24 atoms): 31 s (9 k-points, bands at 2 k-points) and 65 s (12 k-points, bands at 8 k-points) on 16 vCPUs (AMD EPYC).", "HSE06+SOC single point with band energies (24 atoms, 9 k-points, bands at 2 k-points): 2.5 min on 32 vCPUs (AMD EPYC).", "Together these used 1.7 vCPU-hours."]}}